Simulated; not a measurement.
{"material": "amorphous La₅₅Si₃₆Ti₉ oxide", "family": "silicate, aluminate and oxynitride glasses", "design": {"Al": 0, "Mg": 0, "Sr": 0, "La": 55, "Y": 0, "Sc": 0, "Ta": 0, "Ti": 9, "nitrogen": 0}, "nominal_atomic_percent": {"La": 20.18, "Si": 13.21, "Ti": 3.3, "O": 63.3}, "method": "One small cell of this glass, which a learned potential quenched from the melt. r²SCAN in the DFT code relaxed the atoms without spin, in a cell whose volume the potential had set, and HSE06 was run on the result. A gap lies between a cell's highest filled and lowest empty levels at Γ, so tail and defect states count. The formation energy is from the elements' crystals and O₂ and N₂ molecules, with no correction. The quench is many orders of magnitude faster than any real melt's, and the glass has no hydrogen or pores, so a deposited film may be denser or lighter. This composition may crystallise or unmix when it is really melted.", "check_against_measurements": "None of these values has been checked against measurements.", "atoms_in_the_cell": {"La": 16, "O": 50, "Si": 11, "Ti": 2}, "shows_crystalline_order": false, "formation_energy_ev_per_atom": -3.422, "r2scan_gap_ev": 4.344, "hse06_gap_ev": 5.629, "relaxation": {"converged": true, "steps": 8, "energy_change_ev": -0.196, "largest_force_left_ev_per_angstrom": 0.037}, "structure_from_the_learned_potential": {"cubic_cell_side_angstrom": 10.542, "positions_angstrom": {"La": [[3.945, 1.279, 0.288], [4.365, 4.793, 3.464], [5.638, 4.851, 10.28], [3.114, 7.527, 10.532], [10.219, 2.589, 0.361], [6.94, 10.388, 6.702], [5.181, 6.872, 7.184], [2.517, 7.861, 3.569], [9.111, 9.122, 3.934], [0.267, 3.724, 3.834], [6.942, 8.881, 10.437], [2.371, 3.716, 7.876], [3.126, 1.022, 4.785], [9.074, 4.115, 7.488], [7.454, 2.299, 3.739], [0.513, 8.772, 7.437]], "O": [[1.304, 4.227, 1.664], [7.327, 8.283, 8.151], [5.761, 2.519, 10.067], [0.937, 1.819, 5.147], [0.604, 4.759, 6.251], [7.051, 0.361, 9.24], [2.461, 10.081, 6.486], [7.216, 5.668, 7.896], [9.796, 9.35, 9.373], [2.68, 6.233, 6.987], [5.042, 6.907, 4.477], [8.302, 2.815, 9.579], [3.953, 3.666, 1.326], [2.502, 9.16, 8.88], [10.198, 4.78, 9.702], [7.889, 0.227, 4.457], [7.032, 8.3, 5.416], [0.394, 7.152, 0.208], [9.104, 2.516, 5.714], [2.219, 5.525, 4.373], [4.791, 9.236, 7.452], [2.099, 2.769, 10.205], [2.403, 1.156, 2.301], [6.018, 3.966, 5.062], [0.181, 0.331, 1.064], [4.762, 4.265, 7.846], [3.689, 0.984, 8.448], [7.642, 6.883, 3.353], [3.99, 9.632, 3.592], [1.788, 9.089, 1.394], [9.219, 5.579, 1.579], [2.938, 5.166, 10.029], [8.928, 8.846, 1.489], [8.392, 6.726, 9.973], [5.285, 7.051, 9.675], [5.551, 0.986, 2.479], [9.844, 10.53, 6.44], [8.637, 4.578, 3.915], [4.787, 9.565, 0.955], [6.325, 8.852, 2.887], [0.235, 2.265, 7.689], [0.859, 7.422, 5.388], [6.832, 2.378, 7.556], [5.349, 1.309, 5.685], [3.475, 3.18, 5.789], [0.863, 9.894, 3.587], [9.58, 6.83, 7.569], [3.612, 6.586, 2.051], [6.652, 4.791, 2.051], [9.427, 2.452, 2.471]], "Si": [[9.771, 6.017, 0.089], [1.568, 6.0, 5.818], [3.418, 10.05, 7.822], [5.167, 9.966, 2.523], [8.173, 6.935, 8.304], [10.323, 1.55, 6.271], [6.984, 1.979, 9.147], [6.393, 7.695, 4.077], [1.342, 10.507, 2.159], [8.013, 5.417, 2.705], [2.52, 4.063, 0.624]], "Ti": [[10.368, 9.021, 0.445], [5.282, 3.069, 6.434]]}}, "structure_relaxed_by_dft": {"cubic_cell_side_angstrom": 10.542, "positions_angstrom": {"La": [[3.943, 1.241, 0.229], [4.326, 4.807, 3.44], [5.7, 4.837, 10.222], [3.108, 7.506, 0.032], [10.208, 2.555, 0.306], [6.898, 10.412, 6.686], [5.176, 6.876, 7.185], [2.541, 7.897, 3.649], [9.179, 9.133, 4.002], [0.248, 3.677, 3.826], [7.0, 8.905, 10.452], [2.4, 3.754, 7.853], [3.147, 1.003, 4.805], [9.037, 4.092, 7.459], [7.421, 2.27, 3.706], [0.524, 8.766, 7.485]], "O": [[1.311, 4.14, 1.656], [7.326, 8.295, 8.178], [5.674, 2.52, 9.986], [0.988, 1.842, 5.229], [0.598, 4.755, 6.283], [7.037, 0.391, 9.266], [2.469, 9.977, 6.435], [7.212, 5.678, 7.936], [9.75, 9.36, 9.448], [2.627, 6.318, 6.958], [5.042, 6.915, 4.478], [8.205, 2.896, 9.621], [3.957, 3.644, 1.316], [2.521, 9.156, 8.878], [10.172, 4.779, 9.732], [7.903, 0.204, 4.469], [7.022, 8.293, 5.438], [0.375, 7.159, 0.228], [9.107, 2.479, 5.682], [2.183, 5.561, 4.386], [4.804, 9.249, 7.422], [2.116, 2.749, 10.16], [2.48, 1.125, 2.314], [6.041, 4.022, 5.063], [0.283, 0.324, 1.042], [4.748, 4.328, 7.822], [3.655, 0.99, 8.336], [7.646, 6.869, 3.388], [4.035, 9.662, 3.594], [1.854, 9.055, 1.445], [9.199, 5.596, 1.6], [2.92, 5.161, 10.038], [8.934, 8.89, 1.517], [8.369, 6.739, 10.002], [5.254, 7.043, 9.678], [5.637, 0.95, 2.41], [9.886, 10.503, 6.416], [8.643, 4.563, 3.933], [4.791, 9.539, 0.936], [6.333, 8.837, 2.88], [0.152, 2.253, 7.736], [0.747, 7.433, 5.391], [6.823, 2.376, 7.544], [5.417, 1.358, 5.589], [3.519, 3.211, 5.726], [0.886, 9.924, 3.593], [9.582, 6.823, 7.613], [3.579, 6.584, 2.101], [6.649, 4.779, 2.088], [9.406, 2.423, 2.421]], "Si": [[9.752, 6.025, 0.11], [1.497, 6.028, 5.816], [3.41, 10.025, 7.785], [5.185, 9.95, 2.496], [8.174, 6.94, 8.333], [10.325, 1.542, 6.292], [6.949, 2.001, 9.134], [6.4, 7.698, 4.082], [1.408, 10.487, 2.163], [8.006, 5.41, 2.729], [2.523, 4.022, 0.602]], "Ti": [[10.382, 9.035, 0.484], [5.288, 3.106, 6.377]]}}, "run_times": ["a learned potential's quench at 7 K/ps in LAMMPS, 4 melts to a run, 4 runs (398 to 403 atoms): 4,242 to 4,432 s each on 4 vCPUs (AMD EPYC).", "a learned potential's quench of 6 small cells in LAMMPS (79 atoms): 275 s on 4 vCPUs (AMD EPYC).", "r²SCAN relaxation, 6 runs (79 to 82 atoms): 50 to 158 s each on 16 vCPUs (AMD EPYC, Intel Xeon).", "r²SCAN single point, 6 runs (79 to 82 atoms): 7 to 11 s each on 16 vCPUs (AMD EPYC, Intel Xeon).", "HSE06 single point, 6 runs (79 to 82 atoms): 23 to 36 s each on 16 vCPUs (AMD EPYC)."]}